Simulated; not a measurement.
{"reaction": "RhH(PF3)3 + H2O → RhH2(OH)(PF3)3", "what": "Oxidative addition in the gas: the metal inserts into the O–H bond of H2O.", "about": "One reaction of two uncharged molecules in the gas. The first is a precursor for atomic layer or chemical vapour deposition, a fragment of one or the product of its earlier exchanges, and the other a co-reactant, etchant, by-product or radical that it may meet. Such reactions run where doses overlap, and are only analogues of those on a surface. The reaction was listed by rule, so the same pair may react faster in another way, and its molecules may never have been made. Each is taken as a monomer, though some, such as BH3 and many of Al's, dimerise. Formulas show which atoms are joined, and no multiple bonds.", "method": {"program": "PySCF 2.15.1, in Gaussian basis sets with density fitting. Elements beyond Kr have scalar-relativistic core potentials, and lighter ones no relativity.", "search": "The learned potential OrbMol-v2 searched each molecule's shapes, conformers and spins. It sought the path from random guesses with the bonds half made, and by drawing the free molecules together, and followed each saddle down on both sides. Isomers of one complex are taken to interconvert freely.", "structures": "The lowest few forms of each molecule and the lowest path's saddles were relaxed in ωB97X-D3(BJ), in def2-TZVP with def2-SVP on C and H. So were that path's intermediates, and the reactants' complex and the deepest one where the potential binds them by over 34 kJ/mol, in one whole spin. That functional also gave the harmonic vibrations (by finite differences), the dipoles, the Mayer bond orders and the Hirshfeld charges, whose free atoms are spherical, spin-restricted Hartree–Fock ones.", "energies": "Single points on those structures in def2-TZVPD, with no counterpoise correction. ωB97M-V is the main method, and each molecule has the spin that is lowest in it. Open shells are unrestricted, and so is a singlet saddle, pair's complex or molecule with a partly filled d shell, where ωB97X-D3(BJ) finds that lower. Those states were tested for stability only in that functional, from which the others start. The d⁰ molecules of Cr, Ru and Os were tested too, unless a doubt says otherwise, but are taken as open shells only where all four functionals prefer that by 8 kJ/mol or more, since exact exchange favours it. Other singlet molecules are restricted and untested. r²SCAN has no exact exchange, and usually puts barriers too low. Spin–orbit coupling is left out, but for the levels of free O, OH and halogen atoms, which are from separate first-order PBE0 runs in our DFT code.", "thermal_terms": "Ideal gases at 1 bar, of rigid rotors with unscaled harmonic vibrations, each in one conformer. The entropy of modes under about 100 cm⁻¹ is damped by Grimme's formula. All the methods share these terms.", "rates": "Transition-state theory from the free reactants over each saddle, with Eckart's tunnelling. That is in series with their meeting, as hard spheres 5 Å across, and with the products' parting, by detailed balance with such a meeting (or for a single product, with its falling apart at kT/h). They're forward rates, in the limit of high pressure, with any complex in a steady state. An error of 10 kJ/mol changes one eightfold at 300 °C. The shared entropies' error can be tenfold too, and isn't in the spread."}, "known_errors": ["Against measurements on small molecules, ωB97M-V missed three of our five marks. Its reaction enthalpies are off by 7 kJ/mol on average (8%) in 27 cases with no transition metal, which passed, and by 20 (24%) in 14 with one, which missed. Its 16 rates of abstraction are off threefold on average, which passed. Its 12 other rates are off twentyfold, and their changes between like cases by 106%, which missed. The worst are its only two of transition metals: Ti(NMe2)4 with NH3 is ten million times too slow, for no known reason, and Fe(CO)4 with H2, which changes spin, 20,000 times too fast. Its 20 activation energies are off by 7 kJ/mol (42%), which missed. In that order CCSD(T), which lacks that Ti case, is off by 6%, 16%, elevenfold, eightfold and 21%. Four more cases have no calculated rate. Nearly all the rates are of silanes and germanes, and none is of Mo, W, Ru, Rh or Ir, nor of an exchange between centres, a silylation, an addition to an oxo or a transfer of O.", "In 47 random cases with a rate, most of them small, a separate search from other random starts gave one over ten times higher in 1 (2%), by 300,000 times, and over ten times lower in 2.", "DFT refines only the potential's lowest saddle for a stage, unless that fails. "], "molecules": {"RhH(PF3)3": {"spin": "singlet", "charges_e": ["Rh -0.06"], "dipole_D": 0.25, "symmetry_number": 2}, "H2O": {"spin": "singlet", "reacting_bonds": ["O–H 0.96 Å, order 1.00"], "dipole_D": 2.05, "symmetry_number": 2}, "RhH2(OH)(PF3)3": {"spin": "singlet", "reacting_bonds": ["Rh–O 2.06 Å, order 0.72", "Rh–H 1.58 Å, order 0.85"], "charges_e": ["Rh +0.14"], "dipole_D": 1.78, "symmetry_number": 1}}, "the_parted_bond_in_the_product": "O–H 2.69 Å, order 0.00", "reaction_enthalpy_at_298_K_kJ_mol": {"ωB97M-V": 49.9, "PW6B95-D3(BJ)": 60.7, "PBE0-D3(BJ)": 54.2, "r²SCAN-D4": 24.2, "range": "36.5 kJ/mol, 77% of their mean size", "signs": "agree"}, "of_which_zero_point_kJ_mol": 5.5, "reaction_entropy_at_298_K_J_mol_K": -160.4, "ωB97M-V_reaction_free_energy_at_1_bar_kJ_mol": {"100 °C": 109.9, "200 °C": 126.1, "300 °C": 142.1, "400 °C": 158.0}, "paths": [{"whole_spin": "singlet", "tries": 128, "path": "The lowest found. A lower one may exist.", "stages": [{"saddle_between": "the reactants' complex and the product, by descents on the potential, whose saddle is like this one", "imaginary_mode_cm-1": "1182i", "enthalpy_over_the_free_reactants_at_298_K_kJ_mol": {"ωB97M-V": 133.7, "PW6B95-D3(BJ)": 141.7, "PBE0-D3(BJ)": 130.6, "r²SCAN-D4": 102.1, "range": "39.6 kJ/mol, 31% of their mean size", "signs": "agree"}, "of_which_zero_point_kJ_mol": -0.8, "entropy_at_298_K_J_mol_K": -149.6, "parting": ["O–H 1.52 Å, order 0.26"], "forming": ["Rh–O 2.13 Å, order 0.63", "Rh–H 1.59 Å, order 0.66"], "charge_on_the_first_reactants_atoms_e": 0.18, "structure_Å": "Rh 0.00 0.00 0.00; F -1.76 -2.06 1.70; P -1.78 -0.68 0.99; F -2.35 0.17 2.16; F -3.10 -0.87 0.17; F -0.48 -1.21 -3.02; P -0.68 0.06 -2.15; F -2.18 0.35 -2.47; F -0.02 1.11 -3.10; F -0.71 3.28 -0.42; P 0.07 2.25 0.45; F -0.42 2.73 1.85; F 1.47 2.96 0.45; H 0.52 -0.25 1.48; O 1.89 -0.54 -0.80; H 2.51 -0.58 -0.06; H 0.73 -1.38 -0.31"}]}], "rates": {"°C": [100, 200, 300, 400], "log10_rate_constant_cm3_per_molecule_and_s": {"ωB97M-V": [-32.5, -28.6, -26.0, -24.1], "PW6B95-D3(BJ)": [-33.6, -29.5, -26.7, -24.7], "PBE0-D3(BJ)": [-32.1, -28.2, -25.7, -23.8], "r²SCAN-D4": [-28.1, -25.1, -23.1, -21.6], "range": [5.5, 4.4, 3.6, 3.1]}, "ωB97M-V_log10_chance_per_collision": [-23.3, -19.4, -16.8, -14.9], "ωB97M-V_limited_at_300_°C_by": "a saddle", "ωB97M-V_tunnelling_factor_at_the_highest_saddle": [2.8, 1.8, 1.5, 1.3]}, "doubts": ["A single product has to lose its energy in collisions, so at a reactor's low pressure the rate can be far lower, or the product may fall apart in another way.", "Some of these results are doubtful; see the notes after them."], "notes_on_the_results": {"doubts": ["In ωB97X-D3(BJ) RhH2(OH)(PF3)3 has a singlet form at least 30 kJ/mol lower, in which a new P–O bond has formed, so it may not last."]}, "run_times": ["search over shapes, conformers and spins, with the learned potential OrbMol-v2, 3 runs (3 to 17 atoms): 13 to 87 s each on 4 vCPUs (AMD EPYC, Intel Xeon).", "ωB97X-D3(BJ) relaxations and vibrations, and single points in four functionals, in PySCF, 2 runs (14 to 17 atoms): 2,418 to 4,797 s each on 32 vCPUs (AMD EPYC).", "ωB97X-D3(BJ) relaxations and vibrations, and single points in four functionals, in PySCF (3 atoms): 18 s on 4 vCPUs (AMD EPYC).", "search for a reaction's path, with the learned potential OrbMol-v2, 2 runs (17 atoms): 403 to 548 s each on 16 vCPUs (AMD EPYC).", "ωB97X-D3(BJ) saddle search and vibrations, and single points in four functionals, in PySCF (17 atoms): 2,364 s on 32 vCPUs (AMD EPYC)."]}